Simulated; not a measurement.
{"material": "I4/mmm Ca₂ZnN₂(001) on Pbcn BiVO₄(010)", "family": "junctions of semiconductors and insulators", "design": {"substrate": "BiVO4 Pbcn", "film": "Ca2ZnN2", "fit": 1}, "method": "One abrupt interface between two stoichiometric slabs in vacuum, at 0 K, with the film strained to the substrate. Indices are on the axes of each space group's standard setting. Each crystal was relaxed beforehand in r²SCAN+rVV10 in VASP. The learned potential PET-MAD ranked its faces and endings, and with D3 chose the arrangement, and but for magnetic metals and some other magnets set the film's thinning and inner displacements and each slab's far face, which DFT holds as they are. r²SCAN+rVV10 in our DFT code (PAW, 480 eV, dipole correction) relaxed up to 6 Å on each side of the interface, and the same atoms of each slab alone, for up to three pairs of endings. The values are those of the pair with the highest work of separation less the cost of its two cuts, which is the potential's less what the bare slabs gain in DFT. Band edges are those of the unstrained bulk crystals in HSE06, plus any spin–orbit shift, lined up by the atoms' potentials in each slab's middle, and followed to the interface along any field there. The spin–orbit shifts of BiVO₄ are HSE06's own, on that build. They're how far the whole zone's edges move, against the mean potential, when the coupling is turned on. The spin–orbit shifts of Ca₂ZnN₂ are from r²SCAN in VASP.", "check_against_measurements": {"summary": "The valence offsets were compared with published measurements on 103 pairs, whatever face was measured, and the conduction offsets on 40, many of them derived from measured gaps. They were 0.91 and 0.93 eV off (root mean square). Half of the valence offsets were within 0.38 eV, but 19 missed by over 1 eV, and the worst by 3.9 eV. Sorted afterwards, those with a face that is said to be made neutral by a partly filled plane, or with a warning of a field, did no better than predicting no change, and those with a gap of over 6 eV were about 1.2 eV off. The work and the dipole are unchecked. About a fifth of the library was added after this comparison: most of its magnets, ordered alloys and semimetals, every crystal of over 24 atoms, and those with Pr, Nd or a noble gas.", "properties": {"valence offset": {"bar": "missed, with a mean error in a change of 0.92 eV, against a bar of 0.35 and 1.76 for predicting no change", "least_change_taken_as_resolved": "0.95 eV"}, "conduction offset": {"bar": "missed, with a mean error in a change of 0.70 eV, against a bar of 0.35 and 1.42 for predicting no change", "least_change_taken_as_resolved": "0.95 eV"}}}, "known_limit": "Our DFT code often warns that a k-mesh, which is shifted off Γ, lacks the crystal's symmetry. For 107 bulk crystals with that warning, the HSE06 gaps were within 0.1 eV of VASP's. Its effect on the slabs is untested.", "warnings": ["Nothing tests how far the two crystals would react in time, or whether this interface could be grown. Other faces, endings or oxygen contents can give very different values."], "caution": "Some of these results are doubtful; see the notes after them.", "substrate": {"formula": "BiVO4", "space_group": "Pbcn", "lattice_lengths_A": [5.014, 11.925, 5.257], "face": "(010)", "cells_in_the_ending": 1, "outer_planes_before_relaxing": "O₂, BiV at 1.0 Å, O₂ at 1.9 Å, O₂ at 2.7 Å", "on_the_relaxed_bare_face": "each element's outermost atom lies at a depth of 0.0 Å for O, 0.9 Å for V and 1.0 Å for Bi", "hse06_gap_eV": 3.38, "r2scan_rvv10_gap_without_spin_orbit_coupling_eV": 2.7, "spin_orbit_coupling_included": true, "bare_ionisation_energy_eV": 8.1, "bare_electron_affinity_eV": 4.72}, "film": {"formula": "Ca2ZnN2", "space_group": "I4/mmm", "lattice_lengths_A": [3.563, 3.563, 12.53], "face": "(001)", "cells_in_the_ending": 1, "outer_planes_before_relaxing": "CaN, Zn at 2.0 Å", "on_the_relaxed_bare_face": "each element's outermost atom lies at a depth of 0.0 Å for Ca, 0.2 Å for N and 2.0 Å for Zn", "note": "The lattice lengths are the unstrained crystal's, and the bare levels the strained film's.", "hse06_gap_eV": 1.6, "r2scan_rvv10_gap_without_spin_orbit_coupling_eV": 0.94, "spin_orbit_coupling_included": true, "bare_ionisation_energy_eV": 2.71, "bare_electron_affinity_eV": 1.11}, "fit": "2 cells of Ca₂ZnN₂(001) on 1 of BiVO₄(010), with [110] along [100], in 26.4 Å² and 88 atoms; the film is strained by +4.3% and −0.5% in the plane and −0.6% along its normal", "values": {"valence_offset_eV": 2.72, "conduction_offset_eV": 0.93, "work_of_separation_J_per_m2": 1.09, "shortest_distance_across_A": 2.35, "interface_dipole_eV": -2.68, "alignment": "staggered (type II), with the lower conduction edge in BiVO₄ and the higher valence edge in Ca₂ZnN₂"}, "standard_errors": {"valence_offset_eV": 0.2, "conduction_offset_eV": 0.2, "interface_dipole_eV": 0.2}, "definitions": {"valence_offset_eV": "The film's valence edge less the substrate's.", "conduction_offset_eV": "The film's conduction edge less the substrate's.", "work_of_separation_J_per_m2": "The energy to part the interface into two relaxed slabs, with the film still strained.", "shortest_distance_across_A": "The shortest distance between an atom of the substrate and one of the film.", "interface_dipole_eV": "How far joining raises the film's levels against the substrate's, from where a common vacuum level puts them.", "standard_errors": "Rough allowances for tied endings, a field in a slab, charge in r²SCAN's bands or a semimetal's gap on the k-mesh. They aren't statistical, and leave out the method's own error."}, "search": ["the learned potential PET-MAD, with D3's dispersion, relaxed 32 placings, and has a work of separation of 1.21 J/m² for this one", "BiVO₄ ends, before relaxing and in one cell of its face, in O₂, BiV at 1.0 Å, O₂ at 1.9 Å, O₂ at 2.7 Å", "Ca₂ZnN₂ ends, before relaxing and in one cell of its face, in CaN, Zn at 2.0 Å"], "other_endings": [], "bonding": "shortest distance across 2.35 Å (Ca–O, the film's atom first); contacts within 1.17 times their covalent radii and 0.7 Å of both atoms' shortest: Ca–O 7.6 per nm² at 2.35 Å", "structure": {"cell_A": [[5.014, 0.0, 0.0], [0.0, 5.257, 0.0], [0.0, 0.0, 61.44]], "symbols": "O O Bi V O O O O V Bi O O O O Bi V O O O O V Bi O O O O Bi V O O O O V Bi O O O O Bi V O O O O V Bi O O Ca N Zn N Ca Ca N Zn N Ca Ca N Zn N Ca Ca N Zn N Ca Ca N Zn N Ca Ca N Zn N Ca Ca N Zn N Ca Ca N Zn N Ca", "substrate_atoms": 48, "positions_from_the_learned_potential_A": [[3.27, 0.2, 6.91], [1.74, 2.43, 6.91], [0.0, 3.94, 7.88], [2.51, 1.31, 7.86], [3.79, 2.21, 8.78], [1.23, 0.42, 8.78], [1.2, 3.08, 9.63], [3.82, 4.8, 9.62], [2.51, 3.94, 10.46], [5.01, 1.32, 10.57], [1.79, 5.05, 11.5], [3.22, 2.84, 11.5], [0.74, 2.41, 12.85], [4.28, 0.21, 12.85], [2.51, 3.94, 13.75], [0.0, 1.31, 13.9], [1.28, 0.44, 14.76], [3.74, 2.19, 14.76], [3.74, 4.82, 15.57], [1.28, 3.07, 15.57], [0.0, 3.94, 16.42], [2.51, 1.31, 16.58], [4.28, 2.84, 17.47], [0.74, 5.04, 17.47], [3.24, 0.21, 18.82], [1.77, 2.41, 18.82], [0.0, 3.94, 19.71], [2.51, 1.31, 19.86], [3.79, 2.19, 20.72], [1.23, 0.44, 20.72], [1.23, 3.07, 21.53], [3.79, 4.82, 21.53], [2.51, 3.94, 22.39], [0.0, 1.31, 22.54], [1.77, 5.04, 23.43], [3.24, 2.84, 23.43], [0.73, 2.43, 24.84], [4.29, 0.2, 24.84], [2.5, 3.94, 25.59], [5.01, 1.32, 25.86], [1.33, 0.44, 26.67], [3.68, 2.18, 26.66], [3.79, 4.84, 27.57], [1.21, 3.03, 27.54], [0.0, 3.94, 28.47], [2.5, 1.31, 28.36], [4.2, 2.83, 29.44], [0.85, 5.04, 29.43], [1.3, 2.4, 54.53], [1.3, 5.02, 54.31], [1.3, 5.02, 52.48], [1.3, 5.01, 50.66], [1.3, 2.39, 50.47], [1.3, 5.02, 48.32], [1.3, 2.39, 48.11], [1.3, 2.39, 46.29], [1.3, 2.39, 44.47], [1.3, 5.02, 44.26], [1.3, 2.39, 42.09], [1.3, 5.02, 41.88], [1.3, 5.02, 40.06], [1.3, 5.02, 38.24], [1.3, 2.39, 38.03], [1.29, 5.03, 35.86], [1.3, 2.36, 35.71], [1.32, 2.47, 33.89], [1.32, 2.64, 32.1], [1.26, 5.17, 31.75], [3.81, 5.03, 54.53], [3.81, 2.4, 54.31], [3.81, 2.39, 52.48], [3.81, 2.39, 50.66], [3.8, 5.02, 50.47], [3.8, 2.39, 48.32], [3.8, 5.02, 48.11], [3.8, 5.02, 46.29], [3.8, 5.02, 44.47], [3.8, 2.39, 44.26], [3.8, 5.02, 42.09], [3.8, 2.39, 41.88], [3.8, 2.39, 40.06], [3.8, 2.39, 38.24], [3.8, 5.02, 38.03], [3.81, 2.4, 35.86], [3.8, 4.99, 35.71], [3.78, 5.13, 33.9], [3.77, 0.03, 32.1], [3.84, 2.59, 31.76]], "relaxed_positions_A": [[3.27, 0.2, 6.91], [1.74, 2.43, 6.91], [0.0, 3.94, 7.88], [2.51, 1.31, 7.86], [3.79, 2.21, 8.78], [1.23, 0.42, 8.78], [1.2, 3.08, 9.63], [3.82, 4.8, 9.62], [2.51, 3.94, 10.46], [5.01, 1.32, 10.57], [1.79, 5.05, 11.5], [3.22, 2.84, 11.5], [0.74, 2.41, 12.85], [4.28, 0.21, 12.85], [2.51, 3.94, 13.75], [0.0, 1.31, 13.9], [1.28, 0.44, 14.76], [3.74, 2.19, 14.76], [3.74, 4.82, 15.57], [1.28, 3.07, 15.57], [0.0, 3.94, 16.42], [2.51, 1.31, 16.58], [4.28, 2.84, 17.47], [0.74, 5.04, 17.47], [3.24, 0.21, 18.82], [1.77, 2.41, 18.82], [0.0, 3.94, 19.71], [2.51, 1.31, 19.86], [3.79, 2.19, 20.72], [1.23, 0.44, 20.72], [1.23, 3.07, 21.53], [3.79, 4.82, 21.53], [2.51, 3.94, 22.39], [0.0, 1.31, 22.54], [1.77, 5.04, 23.43], [3.24, 2.84, 23.43], [0.73, 2.43, 24.8], [4.29, 0.2, 24.81], [2.5, 3.94, 25.61], [5.01, 1.32, 25.84], [1.33, 0.44, 26.66], [3.67, 2.17, 26.66], [3.78, 4.83, 27.55], [1.21, 3.03, 27.52], [-0.0, 3.92, 28.45], [2.5, 1.3, 28.35], [4.2, 2.81, 29.43], [0.84, 5.01, 29.43], [1.3, 2.47, 54.55], [1.3, 5.1, 54.33], [1.3, 5.09, 52.5], [1.3, 5.09, 50.68], [1.3, 2.46, 50.48], [1.3, 5.09, 48.33], [1.3, 2.46, 48.13], [1.3, 2.46, 46.31], [1.3, 2.46, 44.48], [1.3, 5.09, 44.28], [1.3, 2.46, 42.1], [1.3, 5.09, 41.9], [1.3, 5.09, 40.08], [1.3, 5.09, 38.25], [1.3, 2.46, 38.05], [1.29, 5.09, 35.88], [1.3, 2.46, 35.7], [1.32, 2.48, 33.87], [1.32, 2.53, 32.07], [1.26, 5.12, 31.73], [3.81, 5.1, 54.55], [3.81, 2.47, 54.33], [3.81, 2.46, 52.5], [3.81, 2.46, 50.68], [3.81, 5.09, 50.48], [3.8, 2.46, 48.33], [3.81, 5.09, 48.13], [3.8, 5.09, 46.31], [3.8, 5.09, 44.48], [3.8, 2.46, 44.28], [3.8, 5.09, 42.1], [3.81, 2.46, 41.9], [3.8, 2.46, 40.08], [3.8, 2.46, 38.25], [3.8, 5.09, 38.05], [3.81, 2.47, 35.88], [3.8, 5.09, 35.7], [3.78, 5.14, 33.88], [3.78, -0.08, 32.08], [3.85, 2.55, 31.73]], "largest_force_eV_per_A": 0.031}, "notes_on_the_results": {"warnings": ["In r²SCAN's narrower gaps the two crystals' bands overlap, so charge that passes between them may make the offsets too small.", "The comparison with measurements had no search of the whole zone, and took every spin–orbit shift from r²SCAN, so it doesn't test how the edges of BiVO₄ are found here."]}, "run_times": ["structure search with the learned potential PET-MAD and D3 (88 atoms): 154 s on 16 vCPUs (AMD EPYC).", "r²SCAN+rVV10 potentials and edges of a bulk crystal in our DFT code, 2 runs (5 to 24 atoms): 7 to 9 s each on 16 vCPUs (AMD EPYC, Intel Xeon).", "HSE06 band edges of a bulk crystal in our DFT code (24 atoms): 12 s on 60 vCPUs (AMD EPYC).", "HSE06 band edges of a bulk crystal in our DFT code (5 atoms): 6 s on 16 vCPUs (AMD EPYC).", "r²SCAN+rVV10 relaxation of a slab in our DFT code, 3 runs (40 to 88 atoms): 38 to 320 s each on 16 vCPUs (AMD EPYC, Intel Xeon).", "r²SCAN+rVV10 single point of a slab in our DFT code, 3 runs (40 to 88 atoms): 15 to 176 s each on 16 vCPUs (AMD EPYC, Intel Xeon).", "HSE06 band edges of BiVO₄, at listed points and over the zone, in our DFT code (24 atoms): 27 s on 16 vCPUs (AMD EPYC).", "HSE06 band edges of BiVO₄ over the zone, without and with spin–orbit coupling, each started from r²SCAN, in our DFT code (24 atoms): 334 s on 16 vCPUs (Intel Xeon).", "HSE06 band edges of Ca₂ZnN₂, at listed points and over the zone, in our DFT code (5 atoms): 12 s on 16 vCPUs (AMD EPYC)."]}